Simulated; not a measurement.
{"material": "amorphous Ge₃₈Si₁₄Se₃₃.₁S₁₄.₉", "family": "chalcogenide glasses", "design": {"Ge": 38, "As": 0, "Sb": 0, "Si": 14, "Ga": 0, "chalcogens": {"Se": 69, "S": 31}}, "nominal_atomic_percent": {"Ge": 38, "Si": 14, "Se": 33.12, "S": 14.88}, "method": "One small cell of this glass, which a learned potential quenched from the melt. r²SCAN-D3 in the DFT code relaxed the atoms without spin, in a cell whose volume the potential had set, and HSE06 was run on the result. A gap lies between a cell's highest filled and lowest empty levels at Γ. The gap without tail states leaves about four orbitals per hundred atoms out of each band. The formation energy is from the elements' crystals, with no correction. The quench is many orders of magnitude faster than any real melt's, and the glass has no hydrogen or pores, so a deposited film may be denser or lighter. This composition may crystallise or unmix when it is really melted. In tests r²SCAN-D3 lowered the potential's resting cells by 20 to 75 meV/atom, so the potential's structures are approximate.", "check_against_measurements": "None of these values has been checked against measurements.", "atoms_in_the_cell": {"Ge": 30, "S": 12, "Se": 26, "Si": 11}, "shows_crystalline_order": false, "formation_energy_ev_per_atom": -0.202, "r2scan_gap_ev": 0.859, "r2scan_gap_without_tail_states_ev": 1.721, "hse06_gap_ev": 1.167, "hse06_gap_without_tail_states_ev": 2.174, "relaxation": {"converged": true, "steps": 13, "energy_change_ev": -1.501, "largest_force_left_ev_per_angstrom": 0.034}, "structure_from_the_learned_potential": {"cubic_cell_side_angstrom": 12.923, "positions_angstrom": {"Ge": [[3.756, 3.954, 1.439], [5.752, 11.474, 1.672], [5.342, 7.693, 1.683], [5.902, 8.597, 10.981], [0.19, 3.067, 5.104], [2.064, 1.539, 5.7], [4.933, 9.606, 0.205], [4.713, 11.775, 3.939], [8.268, 11.333, 2.119], [6.619, 8.506, 3.716], [11.432, 4.904, 10.37], [7.42, 11.625, 8.475], [2.513, 0.062, 3.74], [7.946, 9.715, 10.063], [6.087, 4.193, 0.489], [7.193, 11.147, 5.908], [11.699, 9.971, 0.321], [8.072, 2.784, 9.611], [2.66, 10.47, 0.868], [5.746, 6.203, 10.032], [11.902, 3.478, 7.313], [6.228, 3.874, 10.918], [8.922, 6.303, 7.937], [9.721, 8.092, 9.424], [3.215, 1.512, 1.8], [9.452, 10.493, 11.974], [9.845, 4.163, 8.625], [8.754, 0.423, 9.825], [8.688, 9.91, 4.231], [0.975, 9.907, 12.068]], "S": [[9.518, 5.366, 2.618], [4.372, 9.455, 9.508], [12.711, 4.849, 1.975], [0.327, 6.808, 4.695], [6.399, 0.085, 4.87], [3.596, 5.937, 9.224], [12.086, 11.874, 1.509], [8.331, 9.473, 0.755], [8.512, 3.449, 5.0], [1.849, 8.612, 7.596], [6.997, 2.452, 7.642], [10.684, 0.395, 5.9]], "Se": [[11.122, 0.209, 9.519], [0.895, 11.228, 10.08], [11.383, 9.198, 8.074], [11.357, 8.155, 1.881], [5.098, 9.718, 5.293], [3.98, 2.691, 6.505], [4.328, 2.572, 10.254], [9.808, 6.903, 5.789], [3.211, 4.994, 3.535], [7.524, 2.526, 1.469], [1.201, 7.752, 10.849], [10.731, 7.055, 11.324], [6.396, 6.221, 4.53], [5.092, 12.404, 8.61], [6.581, 6.426, 7.803], [7.025, 6.397, 0.536], [8.782, 12.791, 12.185], [10.496, 1.626, 2.475], [11.597, 3.355, 12.148], [1.099, 0.228, 7.491], [2.39, 4.877, 12.59], [2.17, 8.424, 2.092], [4.871, 0.421, 0.427], [0.43, 4.562, 8.902], [1.144, 1.478, 0.589], [12.826, 10.19, 4.718]], "Si": [[5.112, 1.739, 8.283], [0.928, 4.947, 3.755], [0.628, 3.678, 0.395], [0.194, 12.069, 3.403], [11.891, 1.059, 7.563], [9.043, 3.319, 2.942], [11.884, 1.12, 4.24], [0.479, 9.231, 9.089], [8.551, 5.529, 4.508], [0.221, 8.42, 3.252], [2.981, 7.915, 9.26]]}}, "structure_relaxed_by_dft": {"cubic_cell_side_angstrom": 12.923, "positions_angstrom": {"Ge": [[3.724, 3.903, 1.476], [5.849, 11.59, 1.519], [6.301, 8.29, 1.563], [5.896, 8.646, 10.994], [0.065, 3.077, 5.091], [1.976, 1.586, 5.695], [4.925, 9.683, 0.15], [4.678, 11.778, 3.757], [8.278, 11.534, 2.262], [6.919, 8.55, 3.941], [11.419, 4.915, 10.217], [7.36, 11.682, 8.396], [2.463, 0.099, 3.698], [7.992, 9.712, 10.045], [6.066, 4.254, 0.609], [7.189, 11.25, 5.666], [11.733, 9.973, 0.319], [8.006, 2.721, 9.665], [2.668, 10.335, 1.085], [5.809, 6.25, 10.09], [11.885, 3.363, 7.345], [6.167, 3.879, 11.017], [8.901, 6.251, 7.905], [9.712, 8.036, 9.355], [3.174, 1.472, 1.707], [9.316, 10.425, 12.117], [9.792, 4.081, 8.62], [8.706, 0.327, 9.9], [8.966, 10.049, 4.316], [1.071, 9.907, 12.117]], "S": [[9.596, 5.294, 2.704], [4.311, 9.48, 9.597], [12.664, 4.756, 1.85], [0.272, 6.736, 4.617], [6.125, 0.174, 4.939], [3.65, 5.974, 9.334], [11.996, 11.921, 1.512], [8.403, 9.439, 1.082], [8.407, 3.395, 5.043], [1.789, 8.542, 7.623], [6.879, 2.532, 7.731], [10.513, 0.445, 5.949]], "Se": [[11.084, 0.138, 9.563], [0.998, 11.22, 10.117], [11.308, 9.325, 8.069], [11.476, 8.168, 1.878], [5.136, 9.79, 5.215], [3.84, 2.729, 6.62], [4.275, 2.625, 10.319], [9.927, 6.756, 5.833], [3.153, 4.916, 3.575], [7.376, 2.502, 1.584], [1.018, 7.775, 10.789], [10.619, 6.957, 11.273], [6.441, 6.235, 4.504], [5.004, 12.392, 8.668], [6.569, 6.559, 7.817], [7.206, 6.335, 0.487], [8.779, 12.727, 12.301], [10.411, 1.579, 2.478], [11.669, 3.344, 11.956], [1.004, 0.032, 7.28], [2.496, 4.811, 12.542], [2.388, 8.104, 2.074], [4.75, 0.398, 0.257], [0.339, 4.809, 8.697], [1.115, 1.456, 0.482], [0.283, 10.183, 4.625]], "Si": [[5.022, 1.721, 8.332], [0.864, 4.903, 3.639], [0.654, 3.655, 0.263], [0.156, 12.116, 3.356], [11.845, 0.966, 7.586], [8.997, 3.277, 2.999], [11.75, 1.101, 4.282], [0.402, 9.278, 9.08], [8.572, 5.472, 4.567], [0.434, 8.364, 3.171], [2.954, 7.933, 9.304]]}}, "run_times": ["a learned potential's quench at 0.5 K/ps in LAMMPS, 4 melts to a run, 4 runs (399 to 401 atoms): 5,568 to 5,772 s each on 4 vCPUs (AMD EPYC).", "a learned potential's quench of 6 small cells in LAMMPS (79 atoms): 289 s on 4 vCPUs (AMD EPYC).", "r²SCAN-D3 relaxation, 6 runs (79 to 82 atoms): 164 to 443 s each on 16 vCPUs (AMD EPYC, Intel Xeon).", "r²SCAN-D3 single point, 6 runs (79 to 82 atoms): 8 to 26 s each on 16 vCPUs (AMD EPYC, Intel Xeon).", "HSE06 single point, 6 runs (79 to 82 atoms): 25 to 84 s each on 16 vCPUs (AMD EPYC, Intel Xeon)."]}